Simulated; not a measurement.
{"formula": "YRuPtSi2", "space_group": "I-4m2", "property": "orbital make-up of the electronic states", "method": {"name": "r²SCAN, with Löwdin's projections of the states", "program": "our DFT code", "known_error": "In our tests on 61 crystals, our DFT code and VASP agreed within 0.05 eV on a centre and 1 point on a share nine times in ten, but another choice of orbitals often changes a share by 10 to 60% of itself, and typically moves a centre by 0.1 eV, or by 0.3 for an early metal's d and 0.7 for a metal's p."}, "notes": ["Our DFT code projects the states on free atoms' orbitals, made orthogonal by Löwdin's method, and our own script averages over energy, so counts and shares are approximate.", "A shell's centre is the mean energy of the middle 80% of its filled states, over all its element's atoms, and its marks are the means around their 10% and 90% points. Its count includes its share of the bonds, so a formally empty shell has one too.", "Energies are from the Fermi level, and states are counted down to −12 eV, or −17 for Y 4d and Si 3p. A shell may have gaps between its marks, so its centre is a mean and needn't be a level. Weight in a distant band can pull a mark far out, and the centre too.", "Densities of states are of both spins, and are converged to about 5%, except beside narrow peaks and in dips. Those at the Fermi level are averaged over about 0.1 eV, so beside a steep edge they take in its tail.", "The rest of the states lies in shells that aren't named, such as most elements' outer s, or in no orbital, as between the atoms. Most metals' empty p shells aren't projected on, so their neighbours' counts and shares take in part of that weight.", "The d shell of Y is wide enough to take in part of the neighbours' states, so its weight in the filled states and at the Fermi level can be too high.", "These states are calculated without spin–orbit coupling, which would split Pt 5d."], "structure": {"cell": {"a": 4.066, "c": 9.998}, "sites": [["Y", "2a", 0, 0, 0], ["Ru", "2c", 0, 0.5, 0.25], ["Pt", "2d", 0, 0.5, 0.75], ["Si", "4e", 0, 0, 0.3787]], "relaxed_in": "r²SCAN", "starting_structure": "a guess, made by putting other elements into another crystal's structure, and relaxing or resizing it with learned potentials"}, "values": {"filled_shells": {"Y 4d": {"electrons_per_atom": 2.1, "centre_eV": -3.04, "lower_mark_eV": -8.3, "upper_mark_eV": -0.4}, "Ru 4d": {"electrons_per_atom": 7.5, "centre_eV": -2.82, "lower_mark_eV": -5.8, "upper_mark_eV": -1.1}, "Pt 5d": {"electrons_per_atom": 8.9, "centre_eV": -4.88, "lower_mark_eV": -6.8, "upper_mark_eV": -2.5}, "Si 3p": {"electrons_per_atom": 2.8, "centre_eV": -4.33, "lower_mark_eV": -7.3, "upper_mark_eV": -1.4}}, "states_at_the_fermi_level_per_eV_per_atom": 0.39, "mean_states_per_eV_per_atom_in_ranges_from_the_fermi_level": {"−1.5 to 0 eV": 0.43, "−0.3 to 0 eV": 0.34, "0 to 0.3 eV": 0.32, "0 to 1.5 eV": 0.47}, "shares_at_the_fermi_level_percent": {"Y 4d": 31, "Ru 4d": 27, "Si 3p": 21, "Pt 5d": 9, "the rest": 12}, "states_at_the_fermi_level_per_eV_per_atom_of_its_element": {"Y 4d": 0.61, "Ru 4d": 0.54, "Pt 5d": 0.18, "Si 3p": 0.21}}, "ground_state": {"method": "r²SCAN", "program": "our DFT code", "energy_above_hull_meV_per_atom": 1, "magnetic_order": "none"}, "notes_on_the_results": {"notes": ["Within 1.5 eV of the Fermi level the density of states, per eV and atom and averaged over about 0.1 eV, is highest (0.75) at −1.20 eV. It stays above half of that from −2.12 to −0.78 eV, which reaches beyond those 1.5 eV. Within 1.5 eV of the Fermi level it is lowest (0.28) at +0.25 eV."]}, "run_times": {"this_property": ["Our DFT code, r²SCAN single point with density of states (5 atoms, 10×10×10 k-mesh, 17×17×17 k-mesh for the density of states): 45 s on 4 vCPUs (AMD EPYC)."]}}